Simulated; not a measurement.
{"property": "nucleation of a metal on a surface: a small cluster, flat against heaped", "metal": "Ta", "atoms": 6, "substrate": "monolayer WS₂", "series": ["Ta clusters on monolayer WS₂, by the number of atoms", "Clusters of 6 atoms on monolayer WS₂, by the metal", "Clusters of 6 Ta atoms, by the substrate"], "slab": "It's one free-standing layer. Its cell has 48 atoms.", "method": "Plane-wave PAW DFT, with a dipole correction, a 2×2 k-mesh and 0.03 eV of Gaussian smearing, from which the energies are extrapolated to none. r²SCAN+rVV10 (cutoff 450 eV) chose the structures. PBEsol (420 eV) and rev-vdW-DF2 (420 eV) relaxed those again wherever they give a value, with no wider search. Each of these has its own lattice constant. HSE06+D3(BJ) (420 eV) gives single points on r²SCAN+rVV10's structures. In the DFT code each final energy had a search for lower electronic states with collinear spins, which doesn't try every magnetic order. There is no spin–orbit, zero-point or thermal term, and no vibrations were calculated. The free atom is in each method's lowest state, which needn't be the real atom's.", "search": "The learned potentials PET-MAD-S v1.6.0 and PET-OMat-S v1.0.0 (with D3) and a third one relaxed 490 random, grown and altered starts, and any that split or came within 4.3 Å of its periodic image was dropped. r²SCAN+rVV10 at 450 eV on a 1×1 k-mesh shifted off Γ began to relax 26 of their low structures, and went on with 6, of which 4 had the full settings. A potential also chose some of the relaxations' steps, but every structure here ends on DFT's own forces (at most 0.06 eV/Å, or 0.08 in the other relaxed methods).", "definitions": "A cluster is heaped if an atom sits on top of others, or stands over 1.2 Å above one and clearly further from the slab, so an upright one counts. Any other is called flat, and can be tilted, puckered or even three-dimensional. Either may be a saddle. One under which a bond of the slab has parted counts apart, as reacted. Reactions, alloying and defects weren't searched for. But for their difference, the energies are of the lower of flat and heaped, and a positive binding is a gain.", "known_errors": "This method missed our own marks against measurements. In r²SCAN+rVV10, dimers' binding on metals had a median error of 47% (0.09 eV; always guessing the measured median gives 34%), too strong in 6 of 14, with the right sign in 10 of 11 changes over 0.1 eV. Lone atoms' binding, nearly all on metals, had a median error of 26% (0.53 eV; always guessing the measured median gives 15%), too strong in 21 of 26, with the right sign in 48 of 62 changes over 0.1 eV. Whether the flat cluster of six is the lower gave the observed wetting in 50 of 59 pairs, and wrongly said 'wets' in 9 and 'does not wet' in 0, while guessing that metals alone are wetted gets 50. No nitride, silica or passivated face was among these. A search of twice the effort from another seed, on 25 random pairs of this sort, ended over 0.1 eV lower for 8 of 129 structures and as much higher for 1 (by at most 1.2 eV, or 11% of that one's binding against free atoms). It found 6 forms that the first hadn't, and missed 3. With a denser mesh (and a metal one layer thicker) or a wider sheet, the binding per atom of 12 clusters of four against free atoms moved by at most 0.09 eV (2%). Heaped less flat moved by at most 0.11 eV (10% of its mean size), but for one case whose new search missed the lowest heap, by 2.0 eV.", "doubts": ["Some of these results are doubtful; see the notes after them."], "note": "Its flat form's atoms differ in height by 0.9 Å, so that form isn't a level layer.", "energies_eV": {"heaped less flat, for the whole cluster (positive if flat is lower)": {"r²SCAN+rVV10": -4.04, "PBEsol": -4.09, "rev-vdW-DF2": -3.98, "HSE06+D3(BJ)": -3.7}, "binding per atom, against lone adatoms": {"r²SCAN+rVV10": 3.23, "HSE06+D3(BJ)": 3.2}, "binding of the last atom, against a lone adatom": {"r²SCAN+rVV10": 4.82}, "energy per atom over the bulk metal": {"r²SCAN+rVV10": 2.73, "PBEsol": 2.6, "rev-vdW-DF2": 2.52}, "binding per atom, against free atoms": {"r²SCAN+rVV10": 5.58, "PBEsol": 6.34, "rev-vdW-DF2": 5.73, "HSE06+D3(BJ)": 5.49}, "binding against two clusters, of 3 and 3 atoms": {"r²SCAN+rVV10": 5.21, "PBEsol": 5.29, "rev-vdW-DF2": 5.68}}, "agreement_on_the_sign": {"heaped less flat, for the whole cluster (positive if flat is lower)": "all 4 methods agree", "binding per atom, against lone adatoms": "all 4 methods agree"}, "reacted_over_the_lowest_intact_in_r²SCAN+rVV10_eV": -1.4, "structures_in_r²SCAN+rVV10": {"surface_cell_ang": [[12.68, 0.0], [6.34, 10.98]], "flat": {"shape": "three-dimensional", "raised_atoms": 0, "distances_between_neighbours_ang": [2.5, 2.54, 2.61, 2.61, 2.63, 2.66, 2.67, 2.7, 2.91], "each_atom's_nearest_in_the_slab_ang": ["S 2.36, S 2.41, S 2.57", "S 2.47", "S 2.44", "S 2.43", "S 2.34", "S 2.48, S 2.54, S 2.56"], "heights_over_the_clean_slab's_highest_atom_but_H_ang": [1.58, 2.32, 2.47, 2.39, 2.3, 1.62], "largest_move_of_a_slab_atom_but_H_ang": 0.24, "bader_charge_e": 2.7, "atoms'_Hirshfeld_moments_muB": [0.6, -0.4, -0.1, -0.3, -0.8, 0.6], "moment_of_the_cell_muB": 0.0, "highest_filled_and_lowest_empty_level_on_the_mesh_from_the_vacuum_eV": [-4.0, -3.7], "binding_within_the_cluster_lifted_off_and_frozen_eV": 22.41, "binding_of_that_frozen_cluster_to_the_slab_eV": 7.0, "distance_to_its_periodic_image_ang": 7.9, "atoms_from_its_middle_ang": ["Ta 0.21 2.90 -0.53", "Ta -1.89 1.53 0.20", "Ta 0.51 0.36 0.36", "Ta -1.72 -1.00 0.28", "Ta 2.52 -1.37 0.18", "Ta 0.36 -2.42 -0.49"], "nearest_slab_atoms_ang": ["S 2.10 -1.46 -2.11", "S 0.44 1.05 -1.98", "S -1.27 4.01 -2.07", "S -1.33 -1.40 -2.09", "S -2.73 1.28 -2.11", "S 0.40 -4.32 -2.08", "S 1.95 3.99 -2.07", "W 0.37 -2.43 -3.63", "W 0.35 3.04 -3.68"]}, "heaped": {"shape": "three-dimensional", "raised_atoms": 3, "distances_between_neighbours_ang": [2.59, 2.59, 2.59, 2.63, 2.63, 2.63, 2.64, 2.64, 2.64, 2.92, 2.93, 2.93], "each_atom's_nearest_in_the_slab_ang": ["S 2.42, S 2.42, S 2.57", "S 2.42, S 2.42, S 2.57", "S 3.73", "S 3.73", "S 2.42, S 2.42, S 2.57", "S 3.73"], "heights_over_the_clean_slab's_highest_atom_but_H_ang": [1.67, 1.67, 3.76, 3.76, 1.67, 3.76], "largest_move_of_a_slab_atom_but_H_ang": 0.09, "bader_charge_e": 2.25, "atoms'_Hirshfeld_moments_muB": [0.3, 0.3, 0.2, 0.2, 0.3, 0.2], "moment_of_the_cell_muB": 2.0, "highest_filled_and_lowest_empty_level_on_the_mesh_from_the_vacuum_eV": [-3.52, -3.08], "binding_within_the_cluster_lifted_off_and_frozen_eV": 26.9, "binding_of_that_frozen_cluster_to_the_slab_eV": 6.55, "distance_to_its_periodic_image_ang": 9.8, "atoms_from_its_middle_ang": ["Ta -1.46 0.85 -1.05", "Ta 1.46 0.84 -1.05", "Ta 1.29 -0.75 1.05", "Ta -1.30 -0.75 1.05", "Ta 0.00 -1.69 -1.05", "Ta 0.00 1.50 1.05"], "nearest_slab_atoms_ang": ["S 0.00 1.90 -2.66", "S 1.64 -0.95 -2.66", "S -1.64 -0.95 -2.66", "S -3.18 1.84 -2.69", "S 3.18 1.84 -2.69", "S 0.00 -3.67 -2.69", "W -1.59 0.92 -4.30", "W 0.00 -1.84 -4.30", "W 1.59 0.92 -4.30"]}, "reacted": {"shape": "three-dimensional", "distances_between_neighbours_ang": [2.53, 2.56, 2.59, 2.59, 2.6, 2.61, 2.63, 2.71, 2.79, 2.88, 3.1, 3.24], "each_atom's_nearest_in_the_slab_ang": ["S 2.53", "S 2.61, S 2.71, W 2.79, S 2.80, W 2.89", "S 2.49", "S 2.48, S 2.68", "S 2.41", "S 2.44, S 2.45, S 2.56"], "heights_over_the_clean_slab's_highest_atom_but_H_ang": [2.28, 0.61, 2.13, 2.52, 3.82, 1.64], "slab_bonds_parted": {"S–W": 3}, "largest_move_of_a_slab_atom_but_H_ang": 2.92, "bader_charge_e": 3.3, "atoms'_Hirshfeld_moments_muB": [0.3, 0.0, -0.3, -0.2, 0.0, -0.1], "moment_of_the_cell_muB": 0.0, "highest_filled_and_lowest_empty_level_on_the_mesh_from_the_vacuum_eV": [-3.6, -3.29], "distance_to_its_periodic_image_ang": 8.6, "atoms_from_its_middle_ang": ["Ta -1.18 -1.48 0.11", "Ta 0.56 -0.08 -1.56", "Ta -1.59 1.08 -0.03", "Ta 1.39 -1.82 0.35", "Ta 0.16 0.08 1.65", "Ta 0.67 2.23 -0.52"], "nearest_slab_atoms_ang": ["S 2.16 0.54 0.40", "S -0.84 3.23 -2.16", "S -2.35 0.43 -2.32", "S -0.87 -2.26 -2.26", "S 2.36 3.23 -2.18", "S 2.30 -2.20 -2.15", "W -0.84 -0.50 -3.93", "W 2.33 -0.43 -3.82", "W 0.74 2.24 -3.69"]}}, "states_in_HSE06+D3(BJ)": {"flat": {"moment_of_the_cell_muB": 0.0, "highest_filled_and_lowest_empty_level_on_the_mesh_from_the_vacuum_eV": [-4.0, -3.44]}, "heaped": {"moment_of_the_cell_muB": 2.0, "highest_filled_and_lowest_empty_level_on_the_mesh_from_the_vacuum_eV": [-2.87]}, "clean slab": {"band_edges_from_the_vacuum_on_a_3x3_mesh_through_Gamma_eV": [-6.12, -3.79]}, "D3's_part_of_heaped_less_flat_which_can_jump_with_coordination_eV": 0.64}, "lone_adatom": {"binding_against_the_free_atom_eV": {"r²SCAN+rVV10": 2.35, "HSE06+D3(BJ)": 2.29}, "in_r²SCAN+rVV10": {"each_atom's_nearest_in_the_slab_ang": ["S 2.39, S 2.39, S 2.39"], "heights_over_the_clean_slab's_highest_atom_but_H_ang": [1.53], "largest_move_of_a_slab_atom_but_H_ang": 0.1, "bader_charge_e": 0.92, "atoms'_Hirshfeld_moments_muB": [2.8], "moment_of_the_cell_muB": 5.0, "highest_filled_and_lowest_empty_level_on_the_mesh_from_the_vacuum_eV": [-4.43, -3.83]}}, "free_atom's_unpaired_electrons": {"r²SCAN+rVV10": 3.0, "PBEsol": 3.0, "rev-vdW-DF2": 3.0, "HSE06+D3(BJ)": 3.0}, "bulk_metal_cohesive_energy_eV": {"r²SCAN+rVV10": 8.31, "PBEsol": 8.93, "rev-vdW-DF2": 8.26}, "clean_slab_in_r²SCAN+rVV10": {"band_edges_from_the_vacuum_on_a_3x3_mesh_through_Gamma_eV": [-5.95, -3.98]}, "other_runs": "Those of the lone adatom, the clean slab and the other references are in this pair's record of two atoms, and each smaller cluster's in its own.", "notes_on_the_results": {"doubts": ["The lone adatom is only metastable. A separate search found one that stretches or opens a bond of the surface, and is more strongly bound by 2.58 eV in r²SCAN+rVV10 (52% of its binding).", "With 2 Ta, a flat structure that was about 0.6 eV lower on the rough settings didn't keep that form as it was relaxed further. So the flat one that is left lies high, and the energies that would rest on it are left out.", "With 2, 3, 4 and 6 Ta a reacted structure lies lower in r²SCAN+rVV10, so the intact ones that the energies use are only metastable.", "The program questioned the state or energy of the heaped cluster in r²SCAN+rVV10 (unconfirmed_state)."]}, "run_times": ["relaxations with a learned potential, and not DFT, 5 runs (54 atoms): 1 to 17 s each on one shared H100.", "search for a cluster's structures on the learned potential PET-MAD-S v1.6.0 (54 atoms): 204 s on 8 vCPUs (AMD EPYC).", "search for a cluster's structures on the learned potential PET-OMat-S v1.0.0 (54 atoms): 169 s on 8 vCPUs (AMD EPYC).", "r²SCAN+rVV10 points of a first look at a cluster, in the DFT code, 13 runs (54 atoms): 184 to 712 s each on 8 vCPUs (AMD EPYC, AMD EPYC 9755, Intel Xeon).", "r²SCAN+rVV10 points of a first look at a cluster (first steps chosen on PET-OMat-S v1.0.0, corrected to them), in the DFT code, 8 runs (54 atoms): 181 to 594 s each on 8 vCPUs (AMD EPYC, Intel Xeon).", "r²SCAN+rVV10 points of a first look at a cluster (first steps chosen on PET-MAD-S v1.6.0, corrected to them), in the DFT code, 5 runs (54 atoms): 139 to 332 s each on 8 vCPUs (AMD EPYC).", "r²SCAN+rVV10 points that relax a cluster, in the DFT code, 4 runs (54 atoms): 199 to 620 s each on 8 vCPUs (AMD EPYC, AMD EPYC 9755, Intel Xeon).", "r²SCAN+rVV10 points that relax a cluster (first steps chosen on PET-OMat-S v1.0.0, corrected to them), in the DFT code, 2 runs (54 atoms): 52 to 162 s each on 8 vCPUs (AMD EPYC).", "r²SCAN+rVV10 points that relax a cluster, with the search for lower states, in the DFT code, 3 runs (54 atoms): 508 to 2,489 s each on 16 vCPUs (AMD EPYC, Intel Xeon).", "r²SCAN+rVV10 points that relax a cluster, with the search for lower states (first steps chosen on PET-OMat-S v1.0.0, corrected to them), in the DFT code (54 atoms): 999 s on 16 vCPUs (Intel Xeon).", "PBEsol points that relax a cluster, with the search for lower states, in the DFT code (54 atoms): 1,384 s on 16 vCPUs (AMD EPYC).", "rev-vdW-DF2 points that relax a cluster, with the search for lower states, in the DFT code (54 atoms): 1,341 s on 16 vCPUs (Intel Xeon).", "HSE06+D3(BJ) single point of a cluster on its slab, with the search for lower states, in the DFT code, 2 runs (54 atoms): 1,563 to 3,114 s each on 32 vCPUs (AMD EPYC, AMD EPYC 9755).", "r²SCAN+rVV10 single points of a cluster lifted off its slab, with the search for lower states, in the DFT code, 2 runs (6 atoms): 307 to 464 s each on 8 vCPUs (Intel Xeon).", "PBEsol points that relax a cluster, with the search for lower states (first steps chosen on PET-OMat-S v1.0.0, corrected to them), in the DFT code (54 atoms): 516 s on 16 vCPUs (Intel Xeon).", "rev-vdW-DF2 points that relax a cluster, with the search for lower states (first steps chosen on PET-OMat-S v1.0.0, corrected to them), in the DFT code (54 atoms): 431 s on 16 vCPUs (Intel Xeon)."]}